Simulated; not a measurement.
{"material": "Pm-3m RbCaF₃(100) on P4₁2₁2 SiO₂(001)", "family": "junctions of semiconductors and insulators", "design": {"substrate": "SiO2 P4_12_12", "film": "RbCaF3", "fit": 1}, "method": "One abrupt interface between two stoichiometric slabs in vacuum, at 0 K, with the film strained to the substrate. Indices are on the axes of each space group's standard setting. Each crystal was relaxed beforehand in r²SCAN+rVV10 in VASP. The learned potential PET-MAD ranked its faces and endings, and with D3 chose the arrangement, and but for magnetic metals and some other magnets set the film's thinning and inner displacements and each slab's far face, which DFT holds as they are. r²SCAN+rVV10 in our DFT code (PAW, 480 eV, dipole correction) relaxed up to 6 Å on each side of the interface, and the same atoms of each slab alone, for up to three pairs of endings. The values are those of the pair with the highest work of separation less the cost of its two cuts, which is the potential's less what the bare slabs gain in DFT. That pair's bare substrate is then looked up in a table, made once beforehand, of the slabs that this library's calculations relaxed for the same cut of that face. The lowest in the same cell and on the same k-mesh is taken, unless one on another mesh, or in a smaller cell that tiles this one, is clearly lower. Any with more paired anions is passed over. The table's slab is run as it stands, in this cell and on this k-mesh, and here it's 0.98 J/m² lower than the search's own. So the work of separation, the substrate's bare levels and the dipole are that slab's. The bare film is the search's own, and may not be its lowest. The field that carries the joined cell's band edges to the interface is still fitted with the search's own slab. Band edges are those of the unstrained bulk crystals in HSE06, plus any spin–orbit shift, lined up by the atoms' potentials in each slab's middle, and followed to the interface along any field there. The spin–orbit shifts of RbCaF₃ are from r²SCAN in VASP.", "check_against_measurements": {"summary": "The valence offsets were compared with published measurements on 103 pairs, whatever face was measured, and the conduction offsets on 40, many of them derived from measured gaps. They were 0.91 and 0.93 eV off (root mean square). Half of the valence offsets were within 0.38 eV, but 19 missed by over 1 eV, and the worst by 3.9 eV. Sorted afterwards, those with a face that is said to be made neutral by a partly filled plane, or with a warning of a field, did no better than predicting no change, and those with a gap of over 6 eV were about 1.2 eV off. The work and the dipole are unchecked. About a fifth of the library was added after this comparison: most of its magnets, ordered alloys and semimetals, every crystal of over 24 atoms, and those with Pr, Nd or a noble gas.", "properties": {"valence offset": {"bar": "missed, with a mean error in a change of 0.92 eV, against a bar of 0.35 and 1.76 for predicting no change", "least_change_taken_as_resolved": "0.95 eV"}, "conduction offset": {"bar": "missed, with a mean error in a change of 0.70 eV, against a bar of 0.35 and 1.42 for predicting no change", "least_change_taken_as_resolved": "0.95 eV"}}}, "warnings": ["Nothing tests how far the two crystals would react in time, or whether this interface could be grown. Other faces, endings or oxygen contents can give very different values."], "caution": "Some of these results are doubtful; see the notes after them.", "substrate": {"formula": "SiO2", "space_group": "P4_12_12", "lattice_lengths_A": [4.954, 4.954, 6.855], "face": "(001)", "cells_in_the_ending": 1, "outer_planes_before_relaxing": "O, Si at 1.3 Å, O at 1.7 Å, O at 2.5 Å", "on_the_relaxed_bare_face": "each element's outermost atom lies at a depth of 0.0 Å for O and 1.2 Å for Si", "hse06_gap_eV": 7.56, "r2scan_rvv10_gap_without_spin_orbit_coupling_eV": 6.27, "spin_orbit_coupling_included": false, "bare_ionisation_energy_eV": 9.43, "bare_electron_affinity_eV": 1.87}, "film": {"formula": "RbCaF3", "space_group": "Pm-3m", "lattice_lengths_A": [4.438, 4.438, 4.438], "face": "(100)", "cells_in_the_ending": 1, "outer_planes_before_relaxing": "CaF₂, RbF at 2.2 Å", "on_the_relaxed_bare_face": "each element's outermost atom lies at a depth of 0.0 Å for F, 0.0 Å for Ca and 2.1 Å for Rb", "note": "The lattice lengths are the unstrained crystal's, and the bare levels the strained film's.", "hse06_gap_eV": 8.72, "r2scan_rvv10_gap_without_spin_orbit_coupling_eV": 7.38, "spin_orbit_coupling_included": true, "bare_ionisation_energy_eV": 8.14, "bare_electron_affinity_eV": -0.58}, "fit": "5 cells of RbCaF₃(100) on 4 of SiO₂(001), with [02-1] along [100], in 98.2 Å² and 257 atoms; the film is strained by −0.2% and −0.2% in the plane and +0.3% along its normal", "values": {"valence_offset_eV": -0.41, "conduction_offset_eV": 0.75, "work_of_separation_J_per_m2": 0.59, "shortest_distance_across_A": 1.61, "interface_dipole_eV": -1.7, "alignment": "straddling (type I), with the lower conduction edge in SiO₂ and the higher valence edge in SiO₂"}, "standard_errors": {}, "definitions": {"valence_offset_eV": "The film's valence edge less the substrate's.", "conduction_offset_eV": "The film's conduction edge less the substrate's.", "work_of_separation_J_per_m2": "The energy to part the interface into two relaxed slabs, with the film still strained.", "shortest_distance_across_A": "The shortest distance between an atom of the substrate and one of the film.", "interface_dipole_eV": "How far joining raises the film's levels against the substrate's, from where a common vacuum level puts them."}, "search": ["the learned potential PET-MAD, with D3's dispersion, relaxed 64 placings of 4 pairs of endings, and has a work of separation of 1.58 J/m² for this one, against its own bare slabs", "SiO₂ ends, before relaxing and in one cell of its face, in O, Si at 1.3 Å, O at 1.7 Å, O at 2.5 Å", "RbCaF₃ ends, before relaxing and in one cell of its face, in CaF₂, RbF at 2.2 Å"], "other_endings": ["with SiO₂ ending in O, Si at 0.4 Å, O at 0.9 Å, O at 1.7 Å, the search's own cells rank 0.12 J/m² behind in the same DFT, and that pair was taken no further", "with RbCaF₃ ending in RbF, CaF₂ at 2.2 Å, the search's own cells rank 0.18 J/m² behind in the same DFT, and that pair was taken no further"], "bonding": "shortest distance across 1.61 Å (F–Si, the film's atom first); contacts within 1.17 times their covalent radii and 0.7 Å of both atoms' shortest: F–Si 2.0 per nm² at 1.61–1.62 Å, Ca–O 4.1 per nm² at 2.36–2.48 Å", "structure": {"cell_A": [[9.907, 0.0, 0.0], [0.0, 9.907, 0.0], [0.0, 0.0, 53.76]], "symbols": "O Si O O Si O O Si O O Si O O Si O O Si O O Si O O Si O O Si O O Si O O Si O O Si O O Si O O Si O O Si O O Si O O Si O O Si O O Si O O Si O O Si O O Si O O Si O O Si O O Si O O Si O O Si O O Si O O Si O O Si O O Si O O Si O O Si O O Si O O Si O O Si O O Si O O Si O O Si O O Si O O Si O O Si O O Si O O Si O Rb F Ca F F Rb F Ca F F Rb F Ca F F Rb F Ca F F Rb F Ca F F Rb F Ca F F Rb F Ca F F Rb F Ca F F Rb F Ca F F Rb F Ca F F Rb F Ca F F Rb F Ca F F Rb F Ca F F Rb F Ca F F Rb F Ca F F Rb F Ca F F Rb F Ca F F Rb F Ca F F Rb F Ca F F Rb F Ca F F Rb F Ca F F Rb F Ca F F Rb F Ca F F Rb F Ca F F Rb F Ca F F", "substrate_atoms": 132, "positions_from_the_learned_potential_A": [[3.04, 1.3, 6.61], [1.91, 0.94, 7.53], [1.26, 4.46, 7.83], [1.22, 1.94, 8.6], [1.5, 3.45, 9.08], [3.04, 3.63, 9.55], [0.56, 3.79, 10.34], [3.99, 3.99, 10.81], [3.77, 0.57, 11.25], [3.65, 3.05, 12.07], [3.44, 1.51, 12.52], [1.91, 1.3, 12.97], [4.38, 1.17, 13.78], [0.96, 0.96, 14.23], [1.17, 4.38, 14.68], [1.3, 1.91, 15.5], [1.51, 3.44, 15.95], [3.05, 3.65, 16.4], [0.57, 3.78, 17.21], [3.99, 3.99, 17.66], [3.78, 0.57, 18.11], [3.65, 3.05, 18.93], [3.44, 1.51, 19.38], [1.92, 1.32, 19.88], [4.4, 1.18, 20.64], [0.92, 1.0, 21.12], [1.27, 4.38, 21.55], [1.22, 1.92, 22.41], [1.47, 3.46, 22.86], [2.98, 3.56, 23.46], [0.5, 3.93, 24.06], [4.08, 2.73, 24.28], [4.09, 1.19, 23.86], [3.04, 6.25, 6.61], [1.91, 5.9, 7.53], [1.26, 9.41, 7.83], [1.22, 6.89, 8.6], [1.5, 8.41, 9.08], [3.04, 8.59, 9.55], [0.56, 8.74, 10.34], [3.99, 8.94, 10.81], [3.77, 5.52, 11.25], [3.65, 8.0, 12.07], [3.44, 6.47, 12.52], [1.91, 6.26, 12.97], [4.38, 6.13, 13.78], [0.96, 5.92, 14.23], [1.17, 9.34, 14.68], [1.3, 6.86, 15.5], [1.51, 8.39, 15.95], [3.05, 8.6, 16.4], [0.57, 8.73, 17.21], [3.99, 8.94, 17.66], [3.78, 5.52, 18.11], [3.65, 8.0, 18.93], [3.44, 6.47, 19.38], [1.9, 6.19, 19.72], [4.36, 6.17, 20.66], [1.02, 5.89, 21.03], [1.06, 9.36, 21.53], [1.53, 6.87, 22.2], [1.56, 8.39, 22.72], [3.04, 8.8, 23.15], [0.53, 8.46, 23.98], [3.94, 9.53, 24.31], [3.37, 9.41, 25.77], [8.0, 1.3, 6.61], [6.86, 0.94, 7.53], [6.21, 4.46, 7.83], [6.18, 1.94, 8.6], [6.46, 3.45, 9.08], [7.99, 3.63, 9.55], [5.51, 3.79, 10.34], [8.94, 3.99, 10.81], [8.72, 0.57, 11.25], [8.6, 3.05, 12.07], [8.39, 1.51, 12.52], [6.86, 1.3, 12.97], [9.34, 1.17, 13.78], [5.92, 0.96, 14.23], [6.13, 4.38, 14.68], [6.26, 1.91, 15.5], [6.47, 3.44, 15.95], [8.0, 3.65, 16.4], [5.52, 3.78, 17.21], [8.94, 3.99, 17.66], [8.73, 0.57, 18.11], [8.6, 3.05, 18.93], [8.39, 1.51, 19.38], [6.85, 1.23, 19.76], [9.3, 1.23, 20.66], [5.94, 0.94, 21.05], [5.96, 4.41, 21.63], [6.43, 1.92, 22.24], [6.48, 3.43, 22.79], [7.96, 3.83, 23.2], [5.52, 3.45, 24.12], [8.92, 4.6, 24.26], [8.47, 4.53, 25.76], [8.0, 6.25, 6.61], [6.86, 5.9, 7.53], [6.21, 9.41, 7.83], [6.18, 6.89, 8.6], [6.46, 8.41, 9.08], [7.99, 8.59, 9.55], [5.51, 8.74, 10.34], [8.94, 8.94, 10.81], [8.72, 5.52, 11.25], [8.6, 8.0, 12.07], [8.39, 6.47, 12.52], [6.86, 6.26, 12.97], [9.34, 6.13, 13.78], [5.92, 5.92, 14.23], [6.13, 9.34, 14.68], [6.26, 6.86, 15.5], [6.47, 8.39, 15.95], [8.0, 8.6, 16.4], [5.52, 8.73, 17.21], [8.94, 8.94, 17.66], [8.73, 5.52, 18.11], [8.6, 8.0, 18.93], [8.39, 6.47, 19.38], [6.88, 6.25, 19.91], [9.38, 6.13, 20.63], [5.87, 5.95, 21.14], [6.14, 9.34, 21.59], [6.17, 6.88, 22.43], [6.37, 8.42, 22.9], [7.88, 8.56, 23.47], [5.41, 8.84, 24.12], [9.03, 7.71, 24.19], [9.04, 6.17, 23.79], [3.22, 4.36, 46.94], [2.23, 1.4, 47.15], [2.23, 1.39, 44.95], [4.21, 2.38, 44.91], [1.23, 3.37, 44.91], [3.22, 4.36, 42.69], [2.23, 1.4, 42.72], [2.23, 1.39, 40.5], [4.21, 2.38, 40.5], [1.24, 3.37, 40.5], [3.22, 4.37, 38.28], [2.23, 1.39, 38.28], [2.23, 1.39, 36.05], [4.21, 2.38, 36.05], [1.24, 3.37, 36.05], [3.22, 4.37, 33.82], [2.23, 1.39, 33.82], [2.23, 1.39, 31.6], [4.21, 2.38, 31.6], [1.24, 3.37, 31.6], [3.29, 4.37, 29.34], [2.27, 1.64, 29.37], [2.2, 0.96, 27.21], [3.75, 2.76, 25.86], [1.22, 3.01, 27.23], [5.21, 0.4, 46.94], [4.21, 7.34, 47.15], [4.21, 7.33, 44.95], [6.19, 8.32, 44.91], [3.22, 9.32, 44.91], [5.2, 0.4, 42.69], [4.21, 7.34, 42.72], [4.21, 7.34, 40.5], [6.19, 8.33, 40.5], [3.22, 9.32, 40.5], [5.2, 0.4, 38.28], [4.21, 7.34, 38.28], [4.21, 7.34, 36.05], [6.19, 8.33, 36.05], [3.22, 9.32, 36.05], [5.2, 0.4, 33.82], [4.21, 7.34, 33.82], [4.21, 7.34, 31.6], [6.19, 8.33, 31.6], [3.22, 9.32, 31.6], [5.28, 0.53, 29.54], [4.18, 7.01, 29.4], [4.02, 7.53, 27.22], [6.12, 8.43, 27.45], [3.21, 9.28, 28.35], [9.17, 2.38, 46.94], [8.18, 9.32, 47.15], [8.17, 9.32, 44.95], [0.25, 0.4, 44.91], [7.18, 1.39, 44.91], [9.16, 2.38, 42.69], [8.18, 9.32, 42.72], [8.17, 9.32, 40.5], [0.25, 0.4, 40.5], [7.18, 1.39, 40.5], [9.16, 2.38, 38.28], [8.17, 9.32, 38.28], [8.17, 9.32, 36.05], [0.25, 0.4, 36.05], [7.18, 1.39, 36.05], [9.16, 2.38, 33.82], [8.17, 9.32, 33.82], [8.17, 9.32, 31.6], [0.25, 0.4, 31.6], [7.18, 1.39, 31.6], [9.34, 2.31, 29.53], [8.12, 9.32, 29.35], [7.93, 9.58, 27.18], [0.18, 0.11, 27.37], [7.05, 1.64, 27.1], [1.24, 8.33, 46.94], [0.25, 5.36, 47.15], [0.24, 5.35, 44.95], [2.23, 6.34, 44.91], [9.16, 7.33, 44.91], [1.24, 8.32, 42.69], [0.25, 5.36, 42.72], [0.25, 5.36, 40.5], [2.23, 6.35, 40.5], [9.16, 7.34, 40.5], [1.24, 8.33, 38.28], [0.25, 5.36, 38.28], [0.25, 5.36, 36.05], [2.23, 6.35, 36.05], [9.16, 7.34, 36.05], [1.24, 8.33, 33.82], [0.25, 5.36, 33.82], [0.25, 5.36, 31.6], [2.23, 6.35, 31.6], [9.16, 7.34, 31.6], [1.18, 8.17, 29.56], [0.67, 5.43, 29.4], [0.32, 4.96, 27.25], [2.0, 6.44, 27.05], [8.74, 7.83, 25.78], [7.19, 6.34, 46.94], [6.2, 3.38, 47.15], [6.19, 3.37, 44.95], [8.17, 4.36, 44.91], [5.2, 5.35, 44.91], [7.18, 6.34, 42.69], [6.2, 3.38, 42.72], [6.19, 3.37, 40.5], [8.17, 4.37, 40.5], [5.2, 5.36, 40.5], [7.18, 6.35, 38.28], [6.19, 3.37, 38.28], [6.19, 3.37, 36.05], [8.17, 4.37, 36.05], [5.2, 5.36, 36.05], [7.18, 6.35, 33.82], [6.19, 3.37, 33.82], [6.19, 3.37, 31.6], [8.17, 4.37, 31.6], [5.2, 5.36, 31.6], [6.91, 6.51, 29.5], [5.93, 3.32, 29.27], [6.68, 3.85, 27.11], [8.32, 4.55, 28.37], [5.21, 5.5, 27.12]], "relaxed_positions_A": [[3.04, 1.3, 6.61], [1.91, 0.94, 7.53], [1.26, 4.46, 7.83], [1.22, 1.94, 8.6], [1.5, 3.45, 9.08], [3.04, 3.63, 9.55], [0.56, 3.79, 10.34], [3.99, 3.99, 10.81], [3.77, 0.57, 11.25], [3.65, 3.05, 12.07], [3.44, 1.51, 12.52], [1.91, 1.3, 12.97], [4.38, 1.17, 13.78], [0.96, 0.96, 14.23], [1.17, 4.38, 14.68], [1.3, 1.91, 15.5], [1.51, 3.44, 15.95], [3.05, 3.65, 16.4], [0.57, 3.78, 17.21], [3.99, 3.99, 17.66], [3.78, 0.57, 18.11], [3.65, 3.05, 18.93], [3.44, 1.51, 19.38], [1.92, 1.33, 19.88], [4.41, 1.19, 20.64], [0.93, 1.0, 21.12], [1.27, 4.38, 21.54], [1.22, 1.93, 22.42], [1.47, 3.47, 22.86], [2.97, 3.57, 23.46], [0.49, 3.95, 24.04], [4.07, 2.72, 24.26], [4.08, 1.2, 23.81], [3.04, 6.25, 6.61], [1.91, 5.9, 7.53], [1.26, 9.41, 7.83], [1.22, 6.89, 8.6], [1.5, 8.41, 9.08], [3.04, 8.59, 9.55], [0.56, 8.74, 10.34], [3.99, 8.94, 10.81], [3.77, 5.52, 11.25], [3.65, 8.0, 12.07], [3.44, 6.47, 12.52], [1.91, 6.26, 12.97], [4.38, 6.13, 13.78], [0.96, 5.92, 14.23], [1.17, 9.34, 14.68], [1.3, 6.86, 15.5], [1.51, 8.39, 15.95], [3.05, 8.6, 16.4], [0.57, 8.73, 17.21], [3.99, 8.94, 17.66], [3.78, 5.52, 18.11], [3.65, 8.0, 18.93], [3.44, 6.47, 19.38], [1.89, 6.2, 19.71], [4.36, 6.17, 20.66], [1.02, 5.89, 21.03], [1.07, 9.36, 21.54], [1.53, 6.87, 22.2], [1.57, 8.39, 22.73], [3.04, 8.8, 23.17], [0.53, 8.46, 23.98], [3.95, 9.54, 24.3], [3.39, 9.41, 25.76], [8.0, 1.3, 6.61], [6.86, 0.94, 7.53], [6.21, 4.46, 7.83], [6.18, 1.94, 8.6], [6.46, 3.45, 9.08], [7.99, 3.63, 9.55], [5.51, 3.79, 10.34], [8.94, 3.99, 10.81], [8.72, 0.57, 11.25], [8.6, 3.05, 12.07], [8.39, 1.51, 12.52], [6.86, 1.3, 12.97], [9.34, 1.17, 13.78], [5.92, 0.96, 14.23], [6.13, 4.38, 14.68], [6.26, 1.91, 15.5], [6.47, 3.44, 15.95], [8.0, 3.65, 16.4], [5.52, 3.78, 17.21], [8.94, 3.99, 17.66], [8.73, 0.57, 18.11], [8.6, 3.05, 18.93], [8.39, 1.51, 19.38], [6.85, 1.24, 19.74], [9.31, 1.22, 20.66], [5.95, 0.95, 21.04], [5.97, 4.4, 21.61], [6.45, 1.92, 22.23], [6.49, 3.42, 22.78], [7.96, 3.84, 23.2], [5.51, 3.45, 24.1], [8.92, 4.61, 24.27], [8.47, 4.54, 25.77], [8.0, 6.25, 6.61], [6.86, 5.9, 7.53], [6.21, 9.41, 7.83], [6.18, 6.89, 8.6], [6.46, 8.41, 9.08], [7.99, 8.59, 9.55], [5.51, 8.74, 10.34], [8.94, 8.94, 10.81], [8.72, 5.52, 11.25], [8.6, 8.0, 12.07], [8.39, 6.47, 12.52], [6.86, 6.26, 12.97], [9.34, 6.13, 13.78], [5.92, 5.92, 14.23], [6.13, 9.34, 14.68], [6.26, 6.86, 15.5], [6.47, 8.39, 15.95], [8.0, 8.6, 16.4], [5.52, 8.73, 17.21], [8.94, 8.94, 17.66], [8.73, 5.52, 18.11], [8.6, 8.0, 18.93], [8.39, 6.47, 19.38], [6.88, 6.25, 19.91], [9.38, 6.12, 20.63], [5.87, 5.94, 21.14], [6.15, 9.34, 21.56], [6.16, 6.88, 22.43], [6.37, 8.42, 22.87], [7.9, 8.56, 23.42], [5.43, 8.85, 24.1], [9.03, 7.72, 24.17], [9.03, 6.18, 23.77], [3.22, 4.35, 46.94], [2.22, 1.39, 47.16], [2.22, 1.38, 44.95], [4.2, 2.37, 44.92], [1.23, 3.36, 44.92], [3.21, 4.35, 42.69], [2.22, 1.39, 42.72], [2.22, 1.38, 40.5], [4.2, 2.37, 40.5], [1.23, 3.37, 40.5], [3.21, 4.36, 38.28], [2.22, 1.38, 38.28], [2.22, 1.38, 36.05], [4.2, 2.37, 36.05], [1.23, 3.37, 36.05], [3.21, 4.36, 33.83], [2.22, 1.38, 33.83], [2.22, 1.38, 31.6], [4.2, 2.37, 31.6], [1.23, 3.37, 31.6], [3.28, 4.37, 29.4], [2.28, 1.63, 29.38], [2.18, 0.94, 27.23], [3.77, 2.75, 25.84], [1.24, 3.0, 27.23], [5.2, 0.39, 46.94], [4.21, 7.33, 47.16], [4.2, 7.32, 44.95], [6.18, 8.31, 44.92], [3.21, 9.31, 44.92], [5.19, 0.39, 42.69], [4.21, 7.33, 42.72], [4.2, 7.33, 40.5], [6.18, 8.32, 40.5], [3.21, 9.31, 40.5], [5.19, 0.39, 38.28], [4.2, 7.33, 38.28], [4.2, 7.33, 36.05], [6.18, 8.32, 36.05], [3.21, 9.31, 36.05], [5.19, 0.39, 33.83], [4.2, 7.33, 33.83], [4.2, 7.33, 31.6], [6.18, 8.32, 31.6], [3.21, 9.31, 31.6], [5.24, 0.51, 29.57], [4.2, 7.01, 29.41], [4.02, 7.51, 27.23], [6.1, 8.42, 27.47], [3.18, 9.25, 28.35], [9.16, 2.37, 46.94], [8.17, 9.31, 47.16], [8.16, 9.31, 44.95], [0.24, 0.39, 44.92], [7.17, 1.38, 44.92], [9.15, 2.37, 42.69], [8.17, 9.31, 42.72], [8.16, 9.31, 40.5], [0.24, 0.39, 40.5], [7.17, 1.38, 40.5], [9.16, 2.37, 38.28], [8.16, 9.31, 38.28], [8.16, 9.31, 36.05], [0.24, 0.39, 36.05], [7.17, 1.38, 36.05], [9.16, 2.37, 33.83], [8.16, 9.31, 33.83], [8.16, 9.31, 31.6], [0.24, 0.39, 31.6], [7.17, 1.38, 31.6], [9.32, 2.29, 29.54], [8.11, 9.32, 29.36], [7.91, 9.59, 27.2], [0.16, 0.1, 27.39], [7.05, 1.65, 27.13], [1.23, 8.32, 46.94], [0.24, 5.35, 47.16], [0.24, 5.34, 44.95], [2.22, 6.33, 44.92], [9.15, 7.32, 44.92], [1.23, 8.32, 42.69], [0.24, 5.35, 42.72], [0.24, 5.35, 40.5], [2.22, 6.34, 40.5], [9.16, 7.33, 40.5], [1.23, 8.32, 38.28], [0.24, 5.35, 38.28], [0.24, 5.35, 36.05], [2.22, 6.34, 36.05], [9.16, 7.33, 36.05], [1.23, 8.32, 33.83], [0.24, 5.35, 33.83], [0.24, 5.35, 31.6], [2.22, 6.34, 31.6], [9.16, 7.33, 31.6], [1.17, 8.15, 29.58], [0.67, 5.41, 29.41], [0.34, 4.96, 27.27], [2.0, 6.43, 27.08], [8.71, 7.84, 25.75], [7.18, 6.34, 46.94], [6.19, 3.37, 47.16], [6.18, 3.36, 44.95], [8.17, 4.35, 44.92], [5.19, 5.34, 44.92], [7.17, 6.33, 42.69], [6.19, 3.37, 42.72], [6.18, 3.37, 40.5], [8.16, 4.36, 40.5], [5.19, 5.35, 40.5], [7.17, 6.34, 38.28], [6.18, 3.37, 38.28], [6.18, 3.37, 36.05], [8.16, 4.36, 36.05], [5.19, 5.35, 36.05], [7.17, 6.34, 33.83], [6.18, 3.37, 33.83], [6.18, 3.37, 31.6], [8.16, 4.36, 31.6], [5.19, 5.35, 31.6], [6.91, 6.49, 29.53], [5.94, 3.33, 29.29], [6.68, 3.85, 27.15], [8.33, 4.54, 28.38], [5.21, 5.5, 27.14]], "largest_force_eV_per_A": 0.052}, "notes_on_the_results": {"warnings": ["The joined cell has rearranged, moving an atom of O in SiO₂ by 2.8 Å and an atom of F in RbCaF₃ by 1.6 Å, and another search could end elsewhere.", "The crystals have begun to react or mix, and the values include that. These atoms have lost at least half of their shortest bonds to their own crystal, and are bonded to the other: 2 F of RbCaF₃ (from Ca to Si).", "Alone, the slab of SiO₂ has rearranged, moving an atom of O by 2.6 Å. Its bare levels are that slab's, and the work is measured against it.", "The method joins the film to the table's slab again only where under 0.5 J/m² of work is left, so this joined cell is the search's own, and may not be the lowest. A lower one would have a higher work, and could have another line-up and dipole.", "The comparison with measurements had each search's own bare slabs and joined cell, so it doesn't test a work that is found this way."]}, "run_times": ["structure search with the learned potential PET-MAD and D3 (257 atoms): 2,094 s on 16 vCPUs (AMD EPYC).", "r²SCAN+rVV10 potentials and edges of a bulk crystal in our DFT code, 2 runs (5 to 12 atoms): 3 to 4 s each on 16 vCPUs (AMD EPYC).", "HSE06 band edges of a bulk crystal in our DFT code, 2 runs (5 to 12 atoms): 7 to 8 s each on 16 vCPUs (AMD EPYC, Intel Xeon).", "r²SCAN+rVV10 relaxation of a slab in our DFT code, 7 runs (125 to 257 atoms): 173 to 1,152 s each on 16 vCPUs (Intel Xeon).", "r²SCAN+rVV10 single point of a slab in our DFT code, 7 runs (125 to 257 atoms): 43 to 656 s each on 16 vCPUs (AMD EPYC, Intel Xeon).", "r²SCAN+rVV10 single point of the table's slab in our DFT code (132 atoms): 78 s on 16 vCPUs (Intel Xeon).", "HSE06 band edges of SiO₂, at listed points and over the zone, in our DFT code (12 atoms): 13 s on 16 vCPUs (AMD EPYC).", "HSE06 band edges of RbCaF₃, at listed points and over the zone, in our DFT code (5 atoms): 22 s on 16 vCPUs (Intel Xeon)."]}